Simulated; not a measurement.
{"formula": "Sc2MnPd5", "space_group": "Pbam", "property": "a calculation that gave no result", "of": {"calculation": "magnetocrystalline anisotropy", "settings": {"functional": "r2SCAN", "self-consistent": false}}, "method": {"name": "magnetocrystalline anisotropy, for the crystal as relaxed in r²SCAN", "program": "dft"}, "notes": ["The remaining notes are on the crystal's structure and ground state.", "r²SCAN can give a metal moments that are too large, or that the real one lacks, and can choose the wrong order."], "structure": {"cell": {"a": 5.576, "b": 11.088, "c": 4.108}, "sites": [["Sc", "4g", 0.197, 0.3612, 0], ["Mn", "2b", 0, 0, 0.5], ["Pd", "2d", 0, 0.5, 0.5], ["Pd", "4g", 0.207, 0.1124, 0], ["Pd", "4h", 0.0515, 0.7544, 0.5]], "relaxed_in": "r²SCAN", "starting_structure": "a guess, made by putting other elements into another crystal's structure, and relaxing or resizing it with learned potentials"}, "ground_state": {"method": "r²SCAN", "program": "dft", "energy_above_hull_meV_per_atom": 0, "magnetic_order": "ferromagnetic"}, "notes_on_the_results": {"notes": ["The anisotropy is not settled, since spin–orbit coupling cants the spins or mixes the levels too strongly for second variation to hold. Second variation gives K = 0.130 MJ/m³, which isn't given as a value. Spin–orbit coupling is added to the collinear state by second variation. In r²SCAN the spin moments within atomic spheres are Mn 4.12, Pd1 0.07, Pd2 0.09, Pd3 0.07 μB. The net spin moment gives μ₀M = 0.43 T. The finest k-mesh has 1,728 points, with 143 empty bands and a smearing of 0.1 eV."]}, "run_times": {"this_calculation": ["r²SCAN single point with force-theorem magnetic anisotropy, 2 runs (16 atoms, 216 k-points, spin-polarised): 2.3 min and 7.5 min (1,728-point k-mesh for the non-self-consistent bands) on 16 vCPUs (Intel Xeon).", "pymatgen, Ewald sums of magnetic dipoles: 1 s on 4 vCPUs (AMD EPYC).", "Together these used 2.6 vCPU-hours."]}}